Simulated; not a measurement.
{"formula": "Zr2AlGe3", "space_group": "Amm2", "property": "Bader charges", "method": {"name": "r²SCAN, with Bader's analysis of the density", "program": "our DFT code", "known_error": "In our tests on over 100 crystals, our DFT code's and VASP's mean charges of an element differed by 0.01 e in the median, and by about 0.3 e at most, in perchlorates, where our DFT code's match a calculation with all the electrons."}, "notes": ["Sites are numbered by element in the order of the structure's list, and are given only where an element's atoms differ by 0.05 e or more.", "A Bader charge is not an oxidation state: in a salt it's usually smaller, and in an alloy it also counts how the atoms share the space.", "Our own script averages the atoms' charges, and gives any maximum of the density on a bond between two like atoms of a non-metal or metalloid to those atoms.", "Electrons between the atoms, as in an electride, count as an atom's unless the density has a maximum there."], "structure": {"cell": {"a": 3.789, "b": 3.832, "c": 14.994}, "sites": [["Zr", "2a", 0, 0, 0], ["Zr", "2b", 0.5, 0, 0.2008], ["Al", "2a", 0, 0, 0.3502], ["Ge", "2a", 0, 0, 0.6627], ["Ge", "2b", 0.5, 0, 0.5372], ["Ge", "2b", 0.5, 0, 0.8509]], "relaxed_in": "r²SCAN", "starting_structure": "a guess, made by putting other elements into another crystal's structure, and relaxing or resizing it with learned potentials"}, "values": {"mean_charges_e": {"Zr": 1.35, "Al": 0.68, "Ge": -1.13}, "charges_of_unlike_sites_e": {"Ge1": -0.96, "Ge2": -0.94, "Ge3": -1.49}, "mean_basin_volumes_Å3": {"Zr": 14.9, "Al": 13.4, "Ge": 21.9}}, "ground_state": {"method": "r²SCAN", "program": "our DFT code", "energy_above_hull_meV_per_atom": 1, "magnetic_order": "none"}, "run_times": {"this_property": ["Our DFT code, r²SCAN single point with Bader charges (6 atoms, 800 k-points): 31 s on 4 vCPUs (AMD EPYC)."]}}